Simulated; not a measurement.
{"material": "Fm-3m CaF₂(110) on F-43m SiC(110)", "family": "junctions of semiconductors and insulators", "design": {"substrate": "SiC", "film": "CaF2", "fit": 1}, "method": "One abrupt interface between two stoichiometric slabs in vacuum, at 0 K, with the film strained to the substrate. Indices are on the axes of each space group's standard setting. Each crystal was relaxed beforehand in r²SCAN+rVV10 in VASP. The learned potential PET-MAD ranked its faces and endings, and with D3 chose the arrangement, and but for magnetic metals and some other magnets set the film's thinning and inner displacements and each slab's far face, which DFT holds as they are. r²SCAN+rVV10 in our DFT code (PAW, 480 eV, dipole correction) relaxed up to 6 Å on each side of the interface, and the same atoms of each slab alone, for up to three pairs of endings. The values are those of the pair with the highest work of separation less the cost of its two cuts, which is the potential's less what the bare slabs gain in DFT. Band edges are those of the unstrained bulk crystals in HSE06, plus any spin–orbit shift from r²SCAN in VASP, lined up by the atoms' potentials in each slab's middle, and followed to the interface along any field there.", "check_against_measurements": {"summary": "The valence offsets were compared with published measurements on 103 pairs, whatever face was measured, and the conduction offsets on 40, many of them derived from measured gaps. They were 0.91 and 0.93 eV off (root mean square). Half of the valence offsets were within 0.38 eV, but 19 missed by over 1 eV, and the worst by 3.9 eV. Sorted afterwards, those with a face that is said to be made neutral by a partly filled plane, or with a warning of a field, did no better than predicting no change, and those with a gap of over 6 eV were about 1.2 eV off. The work and the dipole are unchecked. About a fifth of the library was added after this comparison: most of its magnets, ordered alloys and semimetals, every crystal of over 24 atoms, and those with Pr, Nd or a noble gas.", "properties": {"valence offset": {"bar": "missed, with a mean error in a change of 0.92 eV, against a bar of 0.35 and 1.76 for predicting no change", "least_change_taken_as_resolved": "0.95 eV"}, "conduction offset": {"bar": "missed, with a mean error in a change of 0.70 eV, against a bar of 0.35 and 1.42 for predicting no change", "least_change_taken_as_resolved": "0.95 eV"}}}, "known_limit": "Our DFT code often warns that a k-mesh, which is shifted off Γ, lacks the crystal's symmetry. For 107 bulk crystals with that warning, the HSE06 gaps were within 0.1 eV of VASP's. Its effect on the slabs is untested.", "warnings": ["Nothing tests how far the two crystals would react in time, or whether this interface could be grown. Other faces, endings or oxygen contents can give very different values."], "caution": "Some of these results are doubtful; see the notes after them.", "substrate": {"formula": "SiC", "space_group": "F-43m", "lattice_lengths_A": [4.35, 4.35, 4.35], "face": "(110)", "cells_in_the_ending": 1, "outer_planes_before_relaxing": "SiC, SiC at 1.5 Å", "on_the_relaxed_bare_face": "each element's outermost atom lies at a depth of 0.0 Å for C and 0.2 Å for Si", "hse06_gap_eV": 2.22, "r2scan_rvv10_gap_without_spin_orbit_coupling_eV": 1.68, "spin_orbit_coupling_included": false, "bare_ionisation_energy_eV": 6.72, "bare_electron_affinity_eV": 4.49}, "film": {"formula": "CaF2", "space_group": "Fm-3m", "lattice_lengths_A": [5.427, 5.427, 5.427], "face": "(110)", "cells_in_the_ending": 1, "outer_planes_before_relaxing": "CaF₂, CaF₂ at 1.9 Å", "on_the_relaxed_bare_face": "each element's outermost atom lies at a depth of 0.0 Å for F and 0.2 Å for Ca", "note": "The lattice lengths are the unstrained crystal's, and the bare levels the strained film's.", "hse06_gap_eV": 9.49, "r2scan_rvv10_gap_without_spin_orbit_coupling_eV": 7.94, "spin_orbit_coupling_included": false, "bare_ionisation_energy_eV": 8.77, "bare_electron_affinity_eV": -0.72}, "fit": "2 cells of CaF₂(110) on 3 of SiC(110), with [001] along [1-1-2], in 40.1 Å² and 132 atoms; the film is strained by −1.8% and −1.8% in the plane and +1.8% along its normal", "values": {"valence_offset_eV": -5.23, "conduction_offset_eV": 2.04, "work_of_separation_J_per_m2": 1.17, "shortest_distance_across_A": 1.7, "interface_dipole_eV": -3.17, "alignment": "straddling (type I), with the lower conduction edge in SiC and the higher valence edge in SiC"}, "standard_errors": {}, "definitions": {"valence_offset_eV": "The film's valence edge less the substrate's.", "conduction_offset_eV": "The film's conduction edge less the substrate's.", "work_of_separation_J_per_m2": "The energy to part the interface into two relaxed slabs, with the film still strained.", "shortest_distance_across_A": "The shortest distance between an atom of the substrate and one of the film.", "interface_dipole_eV": "How far joining raises the film's levels against the substrate's, from where a common vacuum level puts them."}, "search": ["the learned potential PET-MAD, with D3's dispersion, relaxed 32 placings, and has a work of separation of 1.42 J/m² for this one", "SiC ends, before relaxing and in one cell of its face, in SiC, SiC at 1.5 Å", "CaF₂ ends, before relaxing and in one cell of its face, in CaF₂, CaF₂ at 1.9 Å"], "other_endings": [], "bonding": "shortest distance across 1.70 Å (F–Si, the film's atom first); contacts within 1.17 times their covalent radii and 0.7 Å of both atoms' shortest: F–Si 5.0 per nm² at 1.70–1.75 Å, Ca–C 5.0 per nm² at 2.49–2.56 Å, Ca–Si 2.5 per nm² at 2.99 Å", "structure": {"cell_A": [[3.076, 4.35, 0.0], [-6.152, 4.35, 0.0], [0.0, 0.0, 50.4]], "symbols": "Si C Si C Si C Si C Si C Si C Si C Si C Si C Si C Si C Si C Si C Si C Si C Si C Si C Si C Si C Si C Si C Si C Si C Si C Si C Si C Si C Si C Si C Si C Si C Si C Si C Si C Si C Si C Ca F F Ca F F Ca F F Ca F F Ca F F Ca F F Ca F F Ca F F Ca F F Ca F F Ca F F Ca F F Ca F F Ca F F Ca F F Ca F F Ca F F Ca F F Ca F F Ca F F", "substrate_atoms": 72, "positions_from_the_learned_potential_A": [[-1.54, 6.3, 6.97], [-3.08, 5.48, 6.74], [-3.08, 4.35, 8.21], [-4.62, 3.29, 8.24], [-1.54, 6.52, 9.81], [-3.08, 5.43, 9.79], [-3.08, 4.35, 11.33], [-4.62, 3.27, 11.33], [-1.54, 6.53, 12.87], [-3.08, 5.44, 12.87], [-3.08, 4.35, 14.4], [-1.54, 7.61, 14.4], [-1.54, 6.53, 15.94], [-3.08, 5.44, 15.94], [-3.08, 4.35, 17.48], [-1.54, 7.61, 17.48], [-1.54, 6.53, 19.03], [-3.08, 5.44, 19.02], [-3.07, 4.35, 20.56], [-4.61, 3.26, 20.56], [-1.52, 6.53, 22.15], [-3.06, 5.46, 22.11], [-3.04, 4.26, 23.54], [-4.61, 3.34, 23.62], [-4.62, 6.3, 6.97], [-0.0, 1.13, 6.74], [-0.0, 0.0, 8.21], [1.54, 3.29, 8.24], [-4.62, 6.52, 9.81], [-0.0, 1.08, 9.79], [-0.0, 0.0, 11.33], [1.54, 3.27, 11.33], [-4.61, 6.53, 12.87], [0.0, 1.09, 12.87], [-6.15, 4.35, 14.4], [1.54, 3.26, 14.4], [1.54, 2.18, 15.94], [0.0, 1.09, 15.94], [-6.15, 4.35, 17.48], [1.54, 3.26, 17.48], [-4.61, 6.53, 19.02], [-0.0, 1.1, 19.0], [3.07, 4.35, 20.51], [1.54, 3.26, 20.55], [-4.61, 6.52, 22.12], [-0.01, 1.12, 22.05], [-3.1, 8.45, 23.26], [1.54, 3.28, 23.57], [-1.54, 1.95, 6.97], [-0.0, 5.48, 6.74], [-0.0, 4.35, 8.21], [-1.54, 3.29, 8.24], [-1.54, 2.17, 9.81], [-0.0, 5.43, 9.79], [-0.0, 4.35, 11.33], [-1.54, 3.27, 11.33], [-1.54, 2.18, 12.87], [0.0, 5.44, 12.87], [0.0, 4.35, 14.4], [-1.54, 3.26, 14.4], [-1.54, 2.18, 15.94], [0.0, 5.44, 15.94], [0.0, 4.35, 17.48], [-1.54, 3.26, 17.48], [-1.54, 2.18, 19.02], [-0.0, 5.44, 19.02], [-0.01, 4.35, 20.57], [-1.54, 3.26, 20.55], [-1.56, 2.18, 22.13], [-0.01, 5.43, 22.12], [-0.01, 4.2, 23.56], [-1.55, 3.24, 23.62], [1.14, 3.25, 43.48], [-2.73, 7.56, 43.66], [-4.22, 5.46, 43.66], [-5.01, 4.33, 41.76], [0.38, 2.17, 41.66], [1.9, 4.33, 41.66], [1.14, 3.25, 39.71], [-2.7, 7.61, 39.74], [-4.25, 5.41, 39.74], [-5.01, 4.34, 37.78], [0.38, 2.17, 37.78], [1.9, 4.32, 37.78], [1.14, 3.25, 35.83], [-2.7, 7.61, 35.83], [-4.25, 5.41, 35.83], [-5.01, 4.34, 33.88], [0.38, 2.17, 33.88], [1.9, 4.32, 33.88], [1.14, 3.25, 31.92], [-2.7, 7.61, 31.92], [-4.25, 5.41, 31.92], [-5.01, 4.35, 30.02], [0.33, 2.13, 29.92], [1.89, 4.28, 29.99], [1.03, 3.16, 28.09], [-2.94, 7.77, 27.86], [-4.11, 5.36, 27.96], [-4.99, 4.35, 26.08], [0.25, 1.96, 26.27], [0.0, 5.02, 25.02], [-1.94, 5.42, 43.48], [0.35, 5.39, 43.66], [-1.14, 3.28, 43.66], [-1.94, 2.16, 41.76], [-2.7, 4.34, 41.66], [-1.17, 6.5, 41.66], [-1.94, 5.42, 39.71], [0.38, 5.44, 39.74], [-1.18, 3.23, 39.74], [-1.94, 2.16, 37.78], [-2.7, 4.35, 37.78], [-1.18, 6.5, 37.78], [-1.94, 5.42, 35.83], [0.38, 5.44, 35.83], [-1.18, 3.24, 35.83], [-1.94, 2.16, 33.88], [-2.7, 4.35, 33.88], [-1.18, 6.5, 33.88], [-1.94, 5.42, 31.92], [0.38, 5.44, 31.92], [-1.18, 3.24, 31.92], [-1.94, 2.15, 29.99], [-2.66, 4.39, 29.96], [-1.15, 6.56, 29.9], [-1.86, 5.58, 28.07], [0.67, 5.34, 27.91], [-1.27, 3.44, 27.89], [-1.88, 2.33, 25.97], [-3.03, 5.05, 25.06], [-0.79, 7.02, 26.74]], "relaxed_positions_A": [[-1.54, 6.3, 6.97], [-3.08, 5.48, 6.74], [-3.08, 4.35, 8.21], [-4.62, 3.29, 8.24], [-1.54, 6.52, 9.81], [-3.08, 5.43, 9.79], [-3.08, 4.35, 11.33], [-4.62, 3.27, 11.33], [-1.54, 6.53, 12.87], [-3.08, 5.44, 12.87], [-3.08, 4.35, 14.4], [-1.54, 7.61, 14.4], [-1.54, 6.53, 15.94], [-3.08, 5.44, 15.94], [-3.08, 4.35, 17.48], [-1.54, 7.61, 17.48], [-1.53, 6.53, 19.03], [-3.08, 5.44, 19.02], [-3.07, 4.36, 20.56], [-4.61, 3.26, 20.57], [-1.52, 6.54, 22.16], [-3.06, 5.46, 22.13], [-3.03, 4.26, 23.55], [-4.61, 3.35, 23.66], [-4.62, 6.3, 6.97], [-0.0, 1.13, 6.74], [-0.0, 0.0, 8.21], [1.54, 3.29, 8.24], [-4.62, 6.52, 9.81], [-0.0, 1.08, 9.79], [-0.0, 0.0, 11.33], [1.54, 3.27, 11.33], [-4.61, 6.53, 12.87], [0.0, 1.09, 12.87], [-6.15, 4.35, 14.4], [1.54, 3.26, 14.4], [1.54, 2.18, 15.94], [0.0, 1.09, 15.94], [-6.15, 4.35, 17.48], [1.54, 3.26, 17.48], [-4.61, 6.53, 19.02], [-0.0, 1.1, 19.01], [3.08, 4.34, 20.52], [1.54, 3.26, 20.57], [-4.6, 6.52, 22.14], [-0.01, 1.12, 22.06], [-3.09, 8.48, 23.28], [1.55, 3.28, 23.64], [-1.54, 1.95, 6.97], [-0.0, 5.48, 6.74], [-0.0, 4.35, 8.21], [-1.54, 3.29, 8.24], [-1.54, 2.17, 9.81], [-0.0, 5.43, 9.79], [-0.0, 4.35, 11.33], [-1.54, 3.27, 11.33], [-1.54, 2.18, 12.87], [0.0, 5.44, 12.87], [0.0, 4.35, 14.4], [-1.54, 3.26, 14.4], [-1.54, 2.18, 15.94], [0.0, 5.44, 15.94], [0.0, 4.35, 17.48], [-1.54, 3.26, 17.48], [-1.54, 2.18, 19.02], [-0.0, 5.44, 19.03], [-0.01, 4.35, 20.57], [-1.55, 3.25, 20.56], [-1.56, 2.18, 22.12], [-0.01, 5.44, 22.14], [-0.02, 4.2, 23.56], [-1.55, 3.24, 23.61], [1.12, 3.19, 43.34], [-2.76, 7.5, 43.52], [-4.24, 5.4, 43.52], [-5.04, 4.27, 41.62], [0.35, 2.11, 41.53], [1.88, 4.27, 41.52], [1.11, 3.19, 39.57], [-2.72, 7.55, 39.6], [-4.28, 5.35, 39.6], [-5.04, 4.28, 37.64], [0.35, 2.11, 37.64], [1.87, 4.26, 37.64], [1.11, 3.19, 35.69], [-2.72, 7.55, 35.69], [-4.28, 5.35, 35.69], [-5.04, 4.28, 33.74], [0.35, 2.11, 33.74], [1.87, 4.26, 33.74], [1.11, 3.19, 31.79], [-2.72, 7.55, 31.79], [-4.28, 5.35, 31.79], [-5.04, 4.28, 29.83], [0.32, 2.08, 29.82], [1.87, 4.23, 29.9], [1.02, 3.09, 27.95], [-2.94, 7.69, 27.82], [-4.13, 5.33, 27.92], [-4.99, 4.26, 26.02], [0.13, 1.79, 26.3], [-0.06, 4.98, 25.07], [-1.96, 5.36, 43.34], [0.32, 5.33, 43.52], [-1.17, 3.22, 43.52], [-1.96, 2.1, 41.62], [-2.73, 4.28, 41.53], [-1.2, 6.44, 41.52], [-1.96, 5.36, 39.57], [0.36, 5.38, 39.6], [-1.2, 3.17, 39.6], [-1.96, 2.1, 37.64], [-2.72, 4.29, 37.64], [-1.2, 6.44, 37.64], [-1.96, 5.36, 35.69], [0.35, 5.38, 35.69], [-1.2, 3.18, 35.69], [-1.96, 2.1, 33.74], [-2.72, 4.29, 33.74], [-1.2, 6.44, 33.74], [-1.96, 5.36, 31.79], [0.35, 5.38, 31.79], [-1.2, 3.18, 31.79], [-1.97, 2.1, 29.81], [-2.7, 4.31, 29.87], [-1.19, 6.47, 29.81], [-1.87, 5.5, 27.92], [0.6, 5.26, 27.86], [-1.27, 3.36, 27.86], [-1.92, 2.3, 25.89], [-2.99, 5.01, 25.13], [-0.71, 7.1, 26.89]], "largest_force_eV_per_A": 0.045}, "notes_on_the_results": {"warnings": ["Alone, the slab of SiC has states deep in its gap, as a face that isn't fully reconstructed does. Its bare levels, the dipole and the work may therefore be far from a real surface's, and so may the line-up where the crystals hardly bond.", "The joined cell has rearranged, moving an atom of F in CaF₂ by 2.2 Å, and another search could end elsewhere.", "The crystals have begun to react or mix, and the values include that. These atoms have lost at least half of their shortest bonds to their own crystal, and are bonded to the other: 1 F of CaF₂ (from Ca to Si)."]}, "run_times": ["structure search with the learned potential PET-MAD and D3 (132 atoms): 473 s on 16 vCPUs (AMD EPYC).", "r²SCAN+rVV10 potentials and edges of a bulk crystal in our DFT code, 2 runs (2 to 3 atoms): 6 to 9 s each on 16 vCPUs (Intel Xeon).", "HSE06 band edges of a bulk crystal in our DFT code, 2 runs (2 to 3 atoms): 5 to 8 s each on 16 vCPUs (Intel Xeon).", "r²SCAN+rVV10 relaxation of a slab in our DFT code (132 atoms): 527 s on 16 vCPUs (AMD EPYC).", "r²SCAN+rVV10 single point of a slab in our DFT code, 3 runs (60 to 132 atoms): 26 to 81 s each on 16 vCPUs (AMD EPYC).", "r²SCAN+rVV10 relaxation of a slab in our DFT code, 2 runs (60 to 72 atoms): 43 to 46 s each on 16 vCPUs (Intel Xeon)."]}